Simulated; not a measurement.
{"formula": "La2YB10O19", "space_group": "C2", "property": "infrared spectrum", "method": {"name": "PBEsol, from the harmonic vibrations at Γ and the Born charges", "program": "dft", "known_error": "In our tests of r²SCAN on 200 measured infrared and Raman lines of 41 crystals, half of the frequencies were within 1.6% and nine in ten within 7%, soft ones worst, but no intensity was compared with a measurement; none of those tests was on a magnet or was in PBEsol."}, "notes": ["By symmetry, the optical modes are 46A + 47B, seen in both Raman and infrared spectra.", "Only a few kinds of bond are examined in naming a mode's motion, so it may also stretch others.", "The lines are at their harmonic, transverse frequencies. Stability away from Γ wasn't calculated. Intensities are areas, averaged over directions and for a mole of the formula as it's written. A relative one has the largest as 100. Brackets give the direction of the field that is absorbed. Only the main shares of the kinetic energy are given.", "HSE06, or a U, can also open a gap in a crystal that is really a metal, and an insulator's response then doesn't apply to it.", "The remaining notes are on the crystal's structure and ground state.", "Without a U, r²SCAN can turn an insulating oxide or halide with moments into a metal.", "r²SCAN can give a metal moments that are too large, or that the real one lacks, and can choose the wrong order."], "caution": "Some of these results are doubtful; see the notes after them.", "values": {"infrared_active_lines": 93, "strongest_line_cm-1": 947, "its_intensity_km_per_mol": 3957, "total_intensity_km_per_mol": 31341, "highest_polar_longitudinal_frequency_cm-1": 1472, "lines": [{"frequency_cm-1": 95, "symmetry": "B (⊥ b)", "relative_intensity": 0, "raman_active": true, "kinetic_energy": "La 76%, O 17%"}, {"frequency_cm-1": 98, "symmetry": "A (∥ b)", "relative_intensity": 0, "raman_active": true, "kinetic_energy": "La 66%, O 20%"}, {"frequency_cm-1": 113, "symmetry": "A (∥ b)", "relative_intensity": 0, "raman_active": true, "kinetic_energy": "La 56%, O 21%, Y 17%"}, {"frequency_cm-1": 120, "symmetry": "A (∥ b)", "relative_intensity": 2, "raman_active": true, "kinetic_energy": "La 41%, O 36%"}, {"frequency_cm-1": 126, "symmetry": "B (⊥ b)", "relative_intensity": 1, "raman_active": true, "kinetic_energy": "La 38%, O 30%, Y 26%"}, {"frequency_cm-1": 141, "symmetry": "A (∥ b)", "relative_intensity": 2, "raman_active": true, "kinetic_energy": "La 45%, O 29%, Y 17%"}, {"frequency_cm-1": 141, "symmetry": "B (⊥ b)", "relative_intensity": 2, "raman_active": true, "kinetic_energy": "O 64%, La 24%"}, {"frequency_cm-1": 155, "symmetry": "B (⊥ b)", "relative_intensity": 3, "raman_active": true, "kinetic_energy": "O 52%, Y 28%"}, {"frequency_cm-1": 163, "symmetry": "B (⊥ b)", "relative_intensity": 4, "raman_active": true, "kinetic_energy": "O 46%, La 38%"}, {"frequency_cm-1": 166, "symmetry": "A (∥ b)", "relative_intensity": 0, "raman_active": true, "kinetic_energy": "O 77%"}, {"frequency_cm-1": 173, "symmetry": "B (⊥ b)", "relative_intensity": 6, "raman_active": true, "kinetic_energy": "O 69%, La 16%"}, {"frequency_cm-1": 184, "symmetry": "A (∥ b)", "relative_intensity": 13, "raman_active": true, "kinetic_energy": "O 60%, La 22%"}, {"frequency_cm-1": 198, "symmetry": "A (∥ b)", "relative_intensity": 2, "raman_active": true, "kinetic_energy": "O 68%"}, {"frequency_cm-1": 198, "symmetry": "B (⊥ b)", "relative_intensity": 9, "raman_active": true, "kinetic_energy": "Y 46%, O 44%"}, {"frequency_cm-1": 206, "symmetry": "B (⊥ b)", "relative_intensity": 2, "raman_active": true, "kinetic_energy": "O 84%"}, {"frequency_cm-1": 207, "symmetry": "A (∥ b)", "relative_intensity": 1, "raman_active": true, "kinetic_energy": "O 75%"}, {"frequency_cm-1": 225, "symmetry": "B (⊥ b)", "relative_intensity": 9, "raman_active": true, "kinetic_energy": "O 56%, Y 20%, B 15%"}, {"frequency_cm-1": 237, "symmetry": "A (∥ b)", "relative_intensity": 0, "raman_active": true, "kinetic_energy": "O 84%"}, {"frequency_cm-1": 242, "symmetry": "B (⊥ b)", "relative_intensity": 9, "raman_active": true, "kinetic_energy": "O 59%, Y 31%"}, {"frequency_cm-1": 249, "symmetry": "A (∥ b)", "relative_intensity": 0, "raman_active": true, "kinetic_energy": "O 86%"}, {"frequency_cm-1": 260, "symmetry": "B (⊥ b)", "relative_intensity": 0, "raman_active": true, "kinetic_energy": "O 87%"}, {"frequency_cm-1": 269, "symmetry": "A (∥ b)", "relative_intensity": 0, "raman_active": true, "kinetic_energy": "O 90%"}, {"frequency_cm-1": 298, "symmetry": "B (⊥ b)", "relative_intensity": 0, "raman_active": true, "kinetic_energy": "O 91%"}, {"frequency_cm-1": 309, "symmetry": "B (⊥ b)", "relative_intensity": 0, "raman_active": true, "kinetic_energy": "O 89%"}, {"frequency_cm-1": 317, "symmetry": "A (∥ b)", "relative_intensity": 0, "raman_active": true, "kinetic_energy": "O 90%"}, {"frequency_cm-1": 365, "symmetry": "A (∥ b)", "relative_intensity": 0, "raman_active": true, "kinetic_energy": "O 89%"}, {"frequency_cm-1": 368, "symmetry": "B (⊥ b)", "relative_intensity": 2, "raman_active": true, "kinetic_energy": "O 83%"}, {"frequency_cm-1": 374, "symmetry": "A (∥ b)", "relative_intensity": 0, "raman_active": true, "kinetic_energy": "O 90%"}, {"frequency_cm-1": 377, "symmetry": "B (⊥ b)", "relative_intensity": 0, "raman_active": true, "kinetic_energy": "O 91%"}, {"frequency_cm-1": 385, "symmetry": "A (∥ b)", "relative_intensity": 0, "raman_active": true, "kinetic_energy": "O 93%"}, {"frequency_cm-1": 391, "symmetry": "B (⊥ b)", "relative_intensity": 0, "raman_active": true, "kinetic_energy": "O 88%"}, {"frequency_cm-1": 410, "symmetry": "B (⊥ b)", "relative_intensity": 0, "raman_active": true, "kinetic_energy": "O 83%, B 16%"}, {"frequency_cm-1": 411, "symmetry": "A (∥ b)", "relative_intensity": 0, "raman_active": true, "kinetic_energy": "O 84%"}, {"frequency_cm-1": 428, "symmetry": "B (⊥ b)", "relative_intensity": 0, "raman_active": true, "kinetic_energy": "O 86%"}, {"frequency_cm-1": 432, "symmetry": "A (∥ b)", "relative_intensity": 0, "raman_active": true, "kinetic_energy": "O 86%"}, {"frequency_cm-1": 467, "symmetry": "A (∥ b)", "relative_intensity": 0, "raman_active": true, "kinetic_energy": "O 85%"}, {"frequency_cm-1": 474, "symmetry": "B (⊥ b)", "relative_intensity": 1, "raman_active": true, "kinetic_energy": "O 76%, B 24%"}, {"frequency_cm-1": 500, "symmetry": "B (⊥ b)", "relative_intensity": 6, "raman_active": true, "kinetic_energy": "O 78%, B 21%"}, {"frequency_cm-1": 500, "symmetry": "A (∥ b)", "relative_intensity": 0, "raman_active": true, "kinetic_energy": "O 83%, B 17%"}, {"frequency_cm-1": 515, "symmetry": "A (∥ b)", "relative_intensity": 0, "raman_active": true, "kinetic_energy": "O 89%"}, {"frequency_cm-1": 527, "symmetry": "A (∥ b)", "relative_intensity": 0, "raman_active": true, "kinetic_energy": "O 77%, B 23%"}, {"frequency_cm-1": 533, "symmetry": "B (⊥ b)", "relative_intensity": 0, "raman_active": true, "kinetic_energy": "O 79%, B 21%"}, {"frequency_cm-1": 551, "symmetry": "B (⊥ b)", "relative_intensity": 6, "raman_active": true, "kinetic_energy": "O 65%, B 35%"}, {"frequency_cm-1": 573, "symmetry": "A (∥ b)", "relative_intensity": 0, "raman_active": true, "kinetic_energy": "O 65%, B 35%"}, {"frequency_cm-1": 584, "symmetry": "B (⊥ b)", "relative_intensity": 0, "raman_active": true, "kinetic_energy": "O 72%, B 27%"}, {"frequency_cm-1": 590, "symmetry": "A (∥ b)", "relative_intensity": 2, "raman_active": true, "kinetic_energy": "O 68%, B 32%"}, {"frequency_cm-1": 596, "symmetry": "B (⊥ b)", "relative_intensity": 2, "raman_active": true, "kinetic_energy": "O 70%, B 30%"}, {"frequency_cm-1": 602, "symmetry": "A (∥ b)", "relative_intensity": 1, "raman_active": true, "kinetic_energy": "O 67%, B 33%"}, {"frequency_cm-1": 612, "symmetry": "B (⊥ b)", "relative_intensity": 3, "raman_active": true, "kinetic_energy": "O 61%, B 39%"}, {"frequency_cm-1": 637, "symmetry": "B (⊥ b)", "relative_intensity": 7, "raman_active": true, "kinetic_energy": "O 74%, B 26%"}, {"frequency_cm-1": 641, "symmetry": "A (∥ b)", "relative_intensity": 3, "raman_active": true, "kinetic_energy": "O 59%, B 41%"}, {"frequency_cm-1": 648, "symmetry": "A (∥ b)", "relative_intensity": 1, "raman_active": true, "kinetic_energy": "B 54%, O 46%"}, {"frequency_cm-1": 655, "symmetry": "B (⊥ b)", "relative_intensity": 9, "raman_active": true, "kinetic_energy": "O 74%, B 26%"}, {"frequency_cm-1": 664, "symmetry": "A (∥ b)", "relative_intensity": 2, "raman_active": true, "kinetic_energy": "O 65%, B 35%"}, {"frequency_cm-1": 683, "symmetry": "B (⊥ b)", "relative_intensity": 0, "raman_active": true, "kinetic_energy": "B 71%, O 29%"}, {"frequency_cm-1": 714, "symmetry": "A (∥ b)", "relative_intensity": 0, "raman_active": true, "kinetic_energy": "O 85%, B 15%"}, {"frequency_cm-1": 725, "symmetry": "B (⊥ b)", "relative_intensity": 2, "raman_active": true, "kinetic_energy": "O 90%"}, {"frequency_cm-1": 728, "symmetry": "A (∥ b)", "relative_intensity": 0, "raman_active": true, "kinetic_energy": "O 79%, B 21%"}, {"frequency_cm-1": 747, "symmetry": "B (⊥ b)", "relative_intensity": 23, "raman_active": true, "kinetic_energy": "O 85%, B 15%"}, {"frequency_cm-1": 766, "symmetry": "A (∥ b)", "relative_intensity": 0, "raman_active": true, "kinetic_energy": "O 83%, B 17%"}, {"frequency_cm-1": 793, "symmetry": "B (⊥ b)", "relative_intensity": 0, "raman_active": true, "kinetic_energy": "O 57%, B 43%"}, {"frequency_cm-1": 814, "symmetry": "B (⊥ b)", "relative_intensity": 2, "raman_active": true, "kinetic_energy": "O 76%, B 24%"}, {"frequency_cm-1": 816, "symmetry": "A (∥ b)", "relative_intensity": 0, "raman_active": true, "kinetic_energy": "O 76%, B 24%"}, {"frequency_cm-1": 830, "symmetry": "B (⊥ b)", "relative_intensity": 7, "raman_active": true, "kinetic_energy": "O 57%, B 43%", "motion": "stretches B–O"}, {"frequency_cm-1": 831, "symmetry": "A (∥ b)", "relative_intensity": 0, "raman_active": true, "kinetic_energy": "B 61%, O 39%", "motion": "stretches B–O"}, {"frequency_cm-1": 858, "symmetry": "A (∥ b)", "relative_intensity": 8, "raman_active": true, "kinetic_energy": "B 62%, O 38%", "motion": "stretches B–O"}, {"frequency_cm-1": 870, "symmetry": "B (⊥ b)", "relative_intensity": 62, "raman_active": true, "kinetic_energy": "B 58%, O 42%", "motion": "stretches B–O"}, {"frequency_cm-1": 896, "symmetry": "A (∥ b)", "relative_intensity": 0, "raman_active": true, "kinetic_energy": "B 60%, O 40%", "motion": "stretches B–O"}, {"frequency_cm-1": 909, "symmetry": "B (⊥ b)", "relative_intensity": 39, "raman_active": true, "kinetic_energy": "O 50%, B 50%", "motion": "stretches B–O"}, {"frequency_cm-1": 911, "symmetry": "B (⊥ b)", "relative_intensity": 18, "raman_active": true, "kinetic_energy": "B 56%, O 44%", "motion": "stretches B–O"}, {"frequency_cm-1": 928, "symmetry": "A (∥ b)", "relative_intensity": 10, "raman_active": true, "kinetic_energy": "O 56%, B 44%", "motion": "stretches B–O"}, {"frequency_cm-1": 934, "symmetry": "B (⊥ b)", "relative_intensity": 5, "raman_active": true, "kinetic_energy": "O 56%, B 44%", "motion": "stretches B–O"}, {"frequency_cm-1": 947, "symmetry": "A (∥ b)", "relative_intensity": 100, "raman_active": true, "kinetic_energy": "B 58%, O 42%", "motion": "stretches B–O"}, {"frequency_cm-1": 968, "symmetry": "B (⊥ b)", "relative_intensity": 76, "raman_active": true, "kinetic_energy": "B 58%, O 42%", "motion": "stretches B–O"}, {"frequency_cm-1": 973, "symmetry": "A (∥ b)", "relative_intensity": 1, "raman_active": true, "kinetic_energy": "B 56%, O 44%", "motion": "stretches B–O"}, {"frequency_cm-1": 984, "symmetry": "B (⊥ b)", "relative_intensity": 14, "raman_active": true, "kinetic_energy": "O 56%, B 44%", "motion": "stretches B–O"}, {"frequency_cm-1": 995, "symmetry": "A (∥ b)", "relative_intensity": 2, "raman_active": true, "kinetic_energy": "B 63%, O 37%", "motion": "stretches B–O"}, {"frequency_cm-1": 1020, "symmetry": "B (⊥ b)", "relative_intensity": 53, "raman_active": true, "kinetic_energy": "B 51%, O 49%", "motion": "stretches B–O"}, {"frequency_cm-1": 1056, "symmetry": "B (⊥ b)", "relative_intensity": 8, "raman_active": true, "kinetic_energy": "B 51%, O 49%", "motion": "stretches B–O"}, {"frequency_cm-1": 1061, "symmetry": "A (∥ b)", "relative_intensity": 16, "raman_active": true, "kinetic_energy": "O 51%, B 49%", "motion": "stretches B–O"}, {"frequency_cm-1": 1066, "symmetry": "A (∥ b)", "relative_intensity": 0, "raman_active": true, "kinetic_energy": "B 74%, O 25%", "motion": "stretches B–O"}, {"frequency_cm-1": 1068, "symmetry": "B (⊥ b)", "relative_intensity": 10, "raman_active": true, "kinetic_energy": "B 66%, O 34%", "motion": "stretches B–O"}, {"frequency_cm-1": 1102, "symmetry": "A (∥ b)", "relative_intensity": 0, "raman_active": true, "kinetic_energy": "B 78%, O 22%", "motion": "stretches B–O"}, {"frequency_cm-1": 1103, "symmetry": "B (⊥ b)", "relative_intensity": 5, "raman_active": true, "kinetic_energy": "B 80%, O 20%", "motion": "stretches B–O"}, {"frequency_cm-1": 1107, "symmetry": "A (∥ b)", "relative_intensity": 32, "raman_active": true, "kinetic_energy": "B 52%, O 48%", "motion": "stretches B–O"}, {"frequency_cm-1": 1157, "symmetry": "A (∥ b)", "relative_intensity": 1, "raman_active": true, "kinetic_energy": "B 73%, O 26%", "motion": "stretches B–O"}, {"frequency_cm-1": 1158, "symmetry": "B (⊥ b)", "relative_intensity": 27, "raman_active": true, "kinetic_energy": "B 72%, O 28%", "motion": "stretches B–O"}, {"frequency_cm-1": 1223, "symmetry": "A (∥ b)", "relative_intensity": 12, "raman_active": true, "kinetic_energy": "B 70%, O 30%", "motion": "stretches B–O"}, {"frequency_cm-1": 1226, "symmetry": "B (⊥ b)", "relative_intensity": 16, "raman_active": true, "kinetic_energy": "B 70%, O 30%", "motion": "stretches B–O"}, {"frequency_cm-1": 1245, "symmetry": "A (∥ b)", "relative_intensity": 11, "raman_active": true, "kinetic_energy": "B 67%, O 33%", "motion": "stretches B–O"}, {"frequency_cm-1": 1251, "symmetry": "B (⊥ b)", "relative_intensity": 40, "raman_active": true, "kinetic_energy": "B 68%, O 32%", "motion": "stretches B–O"}, {"frequency_cm-1": 1376, "symmetry": "A (∥ b)", "relative_intensity": 5, "raman_active": true, "kinetic_energy": "B 73%, O 27%", "motion": "stretches B–O"}, {"frequency_cm-1": 1411, "symmetry": "B (⊥ b)", "relative_intensity": 66, "raman_active": true, "kinetic_energy": "B 74%, O 26%", "motion": "stretches B–O"}]}, "structure": {"cell": {"a": 11.077, "b": 6.58, "c": 9.152, "beta": 91.1}, "sites": [["La", "4c", 0.1613, 0, 0.6399], ["Y", "2a", 0, 0.178, 0], ["B", "4c", 0.0407, 0.679, 0.3337], ["B", "4c", 0.068, 0.3107, 0.3753], ["B", "4c", 0.1121, 0.4412, 0.7715], ["B", "4c", 0.1768, 0.9937, 0.2934], ["B", "4c", 0.2376, 0.9883, 0.0284], ["O", "2b", 0, 0.2393, 0.5], ["O", "4c", 0.013, 0.2916, 0.7556], ["O", "4c", 0.0737, 0.8781, 0.3601], ["O", "4c", 0.0698, 0.6467, 0.7281], ["O", "4c", 0.1104, 0.5244, 0.3865], ["O", "4c", 0.1537, 0.0229, 0.1377], ["O", "4c", 0.1453, 0.4393, 0.9295], ["O", "4c", 0.1787, 0.1905, 0.3683], ["O", "4c", 0.1955, 0.014, 0.8921], ["O", "4c", 0.2133, 0.3803, 0.6823]], "relaxed_in": "r²SCAN", "starting_structure": "a guess, made by putting other elements into another crystal's structure, and relaxing or resizing it with learned potentials"}, "ground_state": {"method": "r²SCAN", "program": "dft", "energy_above_hull_meV_per_atom": 66, "magnetic_order": "ferromagnetic", "kind_of_order_is_decided_in_this_method": false}, "notes_on_the_results": {"notes": ["In r²SCAN the gap is under 0.3 eV, so the crystal was relaxed again in PBEsol. These results are for that crystal, and the structure that is given is the one from which it began. The new cell is 2.8% smaller, and its gap on the k-mesh is 1.08 eV.", "The Born charges, as means over directions and each element's atoms, are 4.25 for La, 3.74 for Y, 2.34 for B and −1.88 for O. A line's dipole needn't follow from the mean Born charges, since their principal values run from 2.99 to 4.44 for Y, from 0.66 to 3.49 for B and from −3.53 to −0.69 for O.", "The crystal has no gap in r²SCAN, and a separate run found one of 0.36 eV in HSE06.", "The remaining notes are on the crystal's structure and ground state.", "The magnetic order is undecided, since the lowest states are too close to rank with confidence.", "The ground state's Fermi level lies about 0.3 eV above a gap of about 5.8 eV, with 1 electron between them for every 32 atoms. A functional without exact exchange, or a high symmetry, can spread out a carrier that the real crystal traps."]}, "run_times": {"this_property": ["PBEsol single point (32 atoms, 36 k-points, spin-polarised): 30 s on 4 vCPUs (AMD EPYC).", "PBEsol single point (32 atoms, 120 k-points, spin-polarised): 24 s on 16 vCPUs (AMD EPYC).", "PBEsol relaxation, 2 runs (32 atoms, 120 k-points, spin-polarised, 14 steps): 99 s to 2.0 min each on 16 vCPUs (AMD EPYC).", "PBEsol single point with band energies, 2 runs (32 atoms, 120 k-points, spin-polarised): 33 s (bands at 21 k-points) and 45 s (bands at 74 k-points) on 16 vCPUs (AMD EPYC).", "PBEsol DFPT Γ-point phonons, permittivity and Born charges with their ground state (32 atoms, 48 k-points, further k-points of its own for the field's response, spin-polarised): 3.2 min on 16 vCPUs (AMD EPYC).", "Together these used 2.3 vCPU-hours."]}}